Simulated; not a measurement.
{"formula": "AuSe2O5", "space_group": "C2/c", "property": "band gap", "method": {"name": "HSE06, without phonons or spin–orbit coupling, but for the values that name the coupling", "program": "dft", "known_error": "We have no test on such magnets, and in our tests on 44 magnetic insulators of 3d metals HSE06 missed the measured gap by 0.7 eV on average."}, "notes": ["Whether the gap is direct is judged in the zone of the magnetic cell, which is twice as large as the crystal's primitive cell and folds its bands.", "That is with the moments along c, and is only an estimate, since a magnet's band edges may be other states in the two methods.", "The remaining notes are on the crystal's structure and ground state.", "r²SCAN+rVV10 can choose the wrong magnetic order, or give one to a crystal that really has none."], "values": {"band_gap_eV": 1.86, "gap_type": "direct", "least_direct_gap_eV": 1.86, "band_gap_with_spin_orbit_eV": 1.83, "sizes_of_the_largest_moments_within_atomic_spheres_μB": {"Au": 0.49}}, "structure": {"cell": {"a": 12.244, "b": 5.807, "c": 7.086, "beta": 108.6}, "sites": [["Au", "4a", 0, 0, 0], ["Se", "8f", 0.1417, 0.4188, 0.326], ["O", "4e", 0, 0.5493, 0.25], ["O", "8f", 0.1324, 0.2423, 0.511], ["O", "8f", 0.1332, 0.2438, 0.1329]], "relaxed_in": "r²SCAN+rVV10", "starting_structure": "a guess, made by putting other elements into another crystal's structure, and relaxing or resizing it with learned potentials"}, "ground_state": {"method": "r²SCAN+rVV10", "program": "dft", "energy_above_hull_meV_per_atom": 56, "band_gap_eV": 0.63, "band_gap_with_spin_orbit_eV": 0.6, "magnetic_order": "antiferromagnetic"}, "notes_on_the_results": {"notes": ["The gap with spin–orbit coupling is HSE06's, less the 0.03 eV that the coupling takes from the gap in r²SCAN+rVV10 on this structure."]}, "run_times": {"this_property": ["HSE06 single point with band energies (32 atoms, 18 k-points, bands at 7 k-points, spin-polarised): 74 s on 32 vCPUs (AMD EPYC)."]}}